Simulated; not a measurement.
{"series": "On the (100) face of a rock-salt oxide, a metal atom takes 2 Cl and then 2 CO", "what_changes": "the compound", "about": "These values are gathered from the members' own records, and the series may have further members that aren't given here. A pair of members is compared in the methods that have both. The methods disagree on it if two put it in opposite orders, each by more than any stated margin, and it's otherwise too close to tell if one is within that margin. Signs are counted likewise. A percentage is null where the mean size is within the margin. Agreement between methods doesn't show that they're right.", "quantities": [{"quantity": "the energy to take up the last ligand, in eV", "methods_and_checks": ["A model of a step in thermal atomic layer etching. Materials and reagents are varied systematically, so this pair needn't be a known or workable etch. Each value is the energy of its equation's right side less the left, so a large positive one is a very unfavourable step. What isn't in square brackets is a gas. Each gas is the one written molecule, though some would condense or form dimers, as those of Al and Ga do strongly. Plane-wave PAW DFT, with no zero-point terms. Learned potentials proposed the structures, r²SCAN+rVV10 converged them, and any other method is a single point on those. RPBE has no dispersion term, so can put a state that dispersion binds, as it does a large adsorbed molecule, far too high. This sort of step hasn't been checked against measurements on surfaces. With two or more ligands on the atom, one search alone can miss a far lower form. "], "members": [{"member": "CaO", "note": "One of its states wasn't found as a sound minimum, though it may have one."}, {"member": "CoO", "note": "[Co with 2 Cl and 1 CO, 2 H] + CO → [Co with 2 Cl and 2 CO, 2 H]. In r²SCAN+rVV10 another spin of the surface lies within 0.3 eV, which the other methods didn't calculate and may prefer. With 2 Cl and 1 CO, the Co atom has moved 3.4 Å from its site, and is already partly removed. In the surface with 2 Cl and 1 CO on its Co atom and 2 H on its O atoms, the gap has all but closed in r²SCAN+rVV10, and the methods can differ much over that. On the surface CoC₂O₂Cl₂ is held as an anion, with a Bader charge of -0.8. With 2 Cl and 2 CO, the Co atom has moved 3.8 Å from its site, and is already partly removed. In the surface with 2 Cl and 2 CO on its Co atom and 2 H on its O atoms, the gap has all but closed in r²SCAN+rVV10, and the methods can differ much over that. By a learned potential, the surface with 2 Cl and 2 CO on its Co atom and 2 H on its O atoms is metastable by about 1.0 eV. HSE06-D3(BJ) and rev-vdW-DF2 are less sure here. Its own record lists a doubt.", "r²SCAN+rVV10": -0.96, "HSE06-D3(BJ)": -0.5, "rev-vdW-DF2": -1.2, "RPBE": -0.74}, {"member": "MgO", "note": "One of its states wasn't found as a sound minimum, though it may have one."}, {"member": "NiO", "note": "[Ni with 2 Cl and 1 CO, 2 H] + CO → [Ni with 2 Cl and 2 CO, 2 H]. With 2 Cl and 1 CO, the Ni atom has moved 3.2 Å from its site, and is already partly removed. In r²SCAN+rVV10 another spin of the surface lies within 0.3 eV, which the other methods didn't calculate and may prefer. With 2 Cl and 2 CO, the Ni atom has moved 3.5 Å from its site, and is already partly removed. By a learned potential, the surface with 2 Cl and 2 CO on its Ni atom and 2 H on its O atoms is metastable by about 0.8 eV. HSE06-D3(BJ) is less sure here. Its own record lists a doubt.", "r²SCAN+rVV10": -0.56, "HSE06-D3(BJ)": 0.05, "rev-vdW-DF2": -1.05, "RPBE": -0.67}], "agreement": {"margin": 0.03, "all methods but RPBE": {"on_each_member's_sign": {"agree": 1, "disagree": 1}, "on_each_pair's_order": {"agree": 1, "disagree": 0}}, "all methods": {"on_each_member's_sign": {"agree": 1, "disagree": 1}, "on_each_pair's_order": {"agree": 1, "disagree": 0}}, "HSE06-D3(BJ) against r²SCAN+rVV10": {"on_each_member's_sign": {"agree": 1, "disagree": 1}, "on_each_pair's_order": {"agree": 1, "disagree": 0}, "mean_difference": 0.535, "mean_absolute_difference_as_percent_of_the_mean_size": 70.4, "mean_absolute_difference_in_changes_between_members_as_percent_of_their_mean_size": 37.5}, "rev-vdW-DF2 against r²SCAN+rVV10": {"on_each_member's_sign": {"agree": 2, "disagree": 0}, "on_each_pair's_order": {"agree": 1, "disagree": 0}, "mean_difference": -0.365, "mean_absolute_difference_as_percent_of_the_mean_size": 48.0, "mean_absolute_difference_in_changes_between_members_as_percent_of_their_mean_size": 62.5}, "RPBE against r²SCAN+rVV10": {"on_each_member's_sign": {"agree": 2, "disagree": 0}, "on_each_pair's_order": {"agree": 1, "disagree": 0}, "mean_difference": 0.055, "mean_absolute_difference_as_percent_of_the_mean_size": 21.7, "mean_absolute_difference_in_changes_between_members_as_percent_of_their_mean_size": 82.5}}}, {"quantity": "the energy for the atom to leave with its ligands, in eV", "methods_and_checks": ["A model of a step in thermal atomic layer etching. Materials and reagents are varied systematically, so this pair needn't be a known or workable etch. Each value is the energy of its equation's right side less the left, so a large positive one is a very unfavourable step. What isn't in square brackets is a gas. Each gas is the one written molecule, though some would condense or form dimers, as those of Al and Ga do strongly. Plane-wave PAW DFT, with no zero-point terms. Learned potentials proposed the structures, r²SCAN+rVV10 converged them, and any other method is a single point on those. RPBE has no dispersion term, so can put a state that dispersion binds, as it does a large adsorbed molecule, far too high. This sort of step hasn't been checked against measurements on surfaces. With two or more ligands on the atom, one search alone can miss a far lower form. "], "members": [{"member": "CaO", "note": "One of its states wasn't found as a sound minimum, though it may have one."}, {"member": "CoO", "note": "[Co with 2 Cl and 2 CO, 2 H] → [vacancy, 2 H] + CoCl₂(CO)₂. In r²SCAN+rVV10 another spin of the surface lies within 0.3 eV, which the other methods didn't calculate and may prefer. On the surface CoC₂O₂Cl₂ is held as an anion, with a Bader charge of -0.8. With 2 Cl and 2 CO, the Co atom has moved 3.8 Å from its site, and is already partly removed. In the surface with 2 Cl and 2 CO on its Co atom and 2 H on its O atoms, the gap has all but closed in r²SCAN+rVV10, and the methods can differ much over that. In r²SCAN+rVV10 another spin of CoCl₂(CO)₂ lies within 0.3 eV, which the other methods didn't calculate and may prefer. By a learned potential, the surface with 2 Cl and 2 CO on its Co atom and 2 H on its O atoms is metastable by about 1.0 eV. HSE06-D3(BJ) and rev-vdW-DF2 are less sure here. Its own record lists a doubt.", "r²SCAN+rVV10": 3.25, "HSE06-D3(BJ)": 1.8, "rev-vdW-DF2": 3.17, "RPBE": 1.66}, {"member": "MgO", "note": "One of its states wasn't found as a sound minimum, though it may have one."}, {"member": "NiO", "note": "[Ni with 2 Cl and 2 CO, 2 H] → [vacancy, 2 H] + NiCl₂(CO)₂. In r²SCAN+rVV10 another spin of the surface lies within 0.3 eV, which the other methods didn't calculate and may prefer. With 2 Cl and 2 CO, the Ni atom has moved 3.5 Å from its site, and is already partly removed. By a learned potential, the surface with 2 Cl and 2 CO on its Ni atom and 2 H on its O atoms is metastable by about 0.8 eV. HSE06-D3(BJ) is less sure here. Its own record lists a doubt.", "r²SCAN+rVV10": 2.55, "HSE06-D3(BJ)": 1.57, "rev-vdW-DF2": 2.71, "RPBE": 1.15}], "agreement": {"margin": 0.03, "all methods but RPBE": {"on_each_member's_sign": {"agree": 2, "disagree": 0}, "on_each_pair's_order": {"agree": 1, "disagree": 0}}, "all methods": {"on_each_member's_sign": {"agree": 2, "disagree": 0}, "on_each_pair's_order": {"agree": 1, "disagree": 0}}, "HSE06-D3(BJ) against r²SCAN+rVV10": {"on_each_member's_sign": {"agree": 2, "disagree": 0}, "on_each_pair's_order": {"agree": 1, "disagree": 0}, "mean_difference": -1.21, "mean_absolute_difference_as_percent_of_the_mean_size": 41.9, "mean_absolute_difference_in_changes_between_members_as_percent_of_their_mean_size": 67.1}, "rev-vdW-DF2 against r²SCAN+rVV10": {"on_each_member's_sign": {"agree": 2, "disagree": 0}, "on_each_pair's_order": {"agree": 1, "disagree": 0}, "mean_difference": 0.04, "mean_absolute_difference_as_percent_of_the_mean_size": 4.1, "mean_absolute_difference_in_changes_between_members_as_percent_of_their_mean_size": 34.3}, "RPBE against r²SCAN+rVV10": {"on_each_member's_sign": {"agree": 2, "disagree": 0}, "on_each_pair's_order": {"agree": 1, "disagree": 0}, "mean_difference": -1.5, "mean_absolute_difference_as_percent_of_the_mean_size": 51.6, "mean_absolute_difference_in_changes_between_members_as_percent_of_their_mean_size": 27.1}}}, {"quantity": "the energy of the whole removal from this site, in eV", "methods_and_checks": ["A model of a step in thermal atomic layer etching. Materials and reagents are varied systematically, so this pair needn't be a known or workable etch. Each value is the energy of its equation's right side less the left, so a large positive one is a very unfavourable step. What isn't in square brackets is a gas. Each gas is the one written molecule, though some would condense or form dimers, as those of Al and Ga do strongly. Plane-wave PAW DFT, with no zero-point terms. Learned potentials proposed the structures, r²SCAN+rVV10 converged them, and any other method is a single point on those. RPBE has no dispersion term, so can put a state that dispersion binds, as it does a large adsorbed molecule, far too high. This sort of step hasn't been checked against measurements on surfaces. With two or more ligands on the atom, one search alone can miss a far lower form. "], "members": [{"member": "CaO", "note": "[surface] + 2 HCl + 2 CO → [vacancy, 2 H] + CaCl₂(CO)₂.", "r²SCAN+rVV10": -0.7, "HSE06-D3(BJ)": -0.47, "rev-vdW-DF2": -0.57, "RPBE": -0.87, "ωB97M-V": -0.5}, {"member": "CoO", "note": "[surface] + 2 HCl + 2 CO → [vacancy, 2 H] + CoCl₂(CO)₂. In r²SCAN+rVV10 another spin of CoCl₂(CO)₂ lies within 0.3 eV, which the other methods didn't calculate and may prefer. The Co ion's spin changes, on which methods differ much. HSE06-D3(BJ) and rev-vdW-DF2 are less sure here. Its own record lists a doubt.", "r²SCAN+rVV10": -1.87, "HSE06-D3(BJ)": -0.9, "rev-vdW-DF2": -2.88, "RPBE": -2.34}, {"member": "MgO", "note": "[surface] + 2 HCl + 2 CO → [vacancy, 2 H] + MgCl₂(CO)₂.", "r²SCAN+rVV10": 0.12, "HSE06-D3(BJ)": 0.41, "rev-vdW-DF2": 0.22, "RPBE": 0.22, "ωB97M-V": 0.31}, {"member": "NiO", "note": "[surface] + 2 HCl + 2 CO → [vacancy, 2 H] + NiCl₂(CO)₂. The Ni ion's spin changes, on which methods differ much. HSE06-D3(BJ) is less sure here. Its own record lists a doubt.", "r²SCAN+rVV10": -1.35, "HSE06-D3(BJ)": -0.72, "rev-vdW-DF2": -2.12, "RPBE": -1.74, "ωB97M-V": -0.27}], "agreement": {"margin": 0.03, "all methods but RPBE": {"on_each_member's_sign": {"agree": 4, "disagree": 0}, "on_each_pair's_order": {"agree": 5, "disagree": 1}}, "all methods": {"on_each_member's_sign": {"agree": 4, "disagree": 0}, "on_each_pair's_order": {"agree": 5, "disagree": 1}}, "HSE06-D3(BJ) against r²SCAN+rVV10": {"on_each_member's_sign": {"agree": 4, "disagree": 0}, "on_each_pair's_order": {"agree": 6, "disagree": 0}, "mean_difference": 0.53, "mean_absolute_difference_as_percent_of_the_mean_size": 52.5, "mean_absolute_difference_in_changes_between_members_as_percent_of_their_mean_size": 38.7}, "rev-vdW-DF2 against r²SCAN+rVV10": {"on_each_member's_sign": {"agree": 4, "disagree": 0}, "on_each_pair's_order": {"agree": 6, "disagree": 0}, "mean_difference": -0.387, "mean_absolute_difference_as_percent_of_the_mean_size": 49.8, "mean_absolute_difference_in_changes_between_members_as_percent_of_their_mean_size": 64.8}, "ωB97M-V against r²SCAN+rVV10": {"on_each_member's_sign": {"agree": 3, "disagree": 0}, "on_each_pair's_order": {"agree": 2, "disagree": 1}, "mean_difference": 0.49, "mean_absolute_difference_as_percent_of_the_mean_size": 67.7, "mean_absolute_difference_in_changes_between_members_as_percent_of_their_mean_size": 60.5}, "RPBE against r²SCAN+rVV10": {"on_each_member's_sign": {"agree": 4, "disagree": 0}, "on_each_pair's_order": {"agree": 6, "disagree": 0}, "mean_difference": -0.232, "mean_absolute_difference_as_percent_of_the_mean_size": 28.0, "mean_absolute_difference_in_changes_between_members_as_percent_of_their_mean_size": 29.2}}}, {"quantity": "the energy of the whole removal from the bulk crystal, in eV", "methods_and_checks": ["A model of a step in thermal atomic layer etching. Materials and reagents are varied systematically, so this pair needn't be a known or workable etch. Each value is the energy of its equation's right side less the left, so a large positive one is a very unfavourable step. What isn't in square brackets is a gas. Each gas is the one written molecule, though some would condense or form dimers, as those of Al and Ga do strongly. Plane-wave PAW DFT, with no zero-point terms. Learned potentials proposed the structures, r²SCAN+rVV10 converged them, and any other method is a single point on those. RPBE has no dispersion term, so can put a state that dispersion binds, as it does a large adsorbed molecule, far too high. This sort of step hasn't been checked against measurements on surfaces. With two or more ligands on the atom, one search alone can miss a far lower form. "], "members": [{"member": "CaO", "note": "[Ca's share of the crystal] + 2 HCl + 2 CO → CaCl₂(CO)₂ + H₂O.", "r²SCAN+rVV10": 0.1, "HSE06-D3(BJ)": 0.26, "rev-vdW-DF2": 0.11, "RPBE": -0.49, "ωB97M-V": 0.22}, {"member": "CoO", "note": "[Co's share of the crystal] + 2 HCl + 2 CO → CoCl₂(CO)₂ + H₂O. In r²SCAN+rVV10 another spin of CoCl₂(CO)₂ lies within 0.3 eV, which the other methods didn't calculate and may prefer. The Co ion's spin changes, on which methods differ much. Its own record lists a doubt.", "r²SCAN+rVV10": -1.2, "HSE06-D3(BJ)": -0.61, "rev-vdW-DF2": -1.88, "RPBE": -2.14}, {"member": "MgO", "note": "[Mg's share of the crystal] + 2 HCl + 2 CO → MgCl₂(CO)₂ + H₂O.", "r²SCAN+rVV10": 0.57, "HSE06-D3(BJ)": 0.77, "rev-vdW-DF2": 0.48, "RPBE": 0.0, "ωB97M-V": 0.7}, {"member": "NiO", "note": "[Ni's share of the crystal] + 2 HCl + 2 CO → NiCl₂(CO)₂ + H₂O. The Ni ion's spin changes, on which methods differ much. Its own record lists a doubt.", "r²SCAN+rVV10": -0.93, "HSE06-D3(BJ)": -0.51, "rev-vdW-DF2": -1.79, "RPBE": -2.04, "ωB97M-V": -0.02}], "agreement": {"margin": 0.03, "all methods but RPBE": {"on_each_member's_sign": {"agree": 3, "disagree": 0, "too_close_to_tell": 1}, "on_each_pair's_order": {"agree": 6, "disagree": 0}}, "all methods": {"on_each_member's_sign": {"agree": 1, "disagree": 1, "too_close_to_tell": 2}, "on_each_pair's_order": {"agree": 6, "disagree": 0}}, "HSE06-D3(BJ) against r²SCAN+rVV10": {"on_each_member's_sign": {"agree": 4, "disagree": 0}, "on_each_pair's_order": {"agree": 6, "disagree": 0}, "mean_difference": 0.343, "mean_absolute_difference_as_percent_of_the_mean_size": 48.9, "mean_absolute_difference_in_changes_between_members_as_percent_of_their_mean_size": 23.8}, "rev-vdW-DF2 against r²SCAN+rVV10": {"on_each_member's_sign": {"agree": 4, "disagree": 0}, "on_each_pair's_order": {"agree": 6, "disagree": 0}, "mean_difference": -0.405, "mean_absolute_difference_as_percent_of_the_mean_size": 58.6, "mean_absolute_difference_in_changes_between_members_as_percent_of_their_mean_size": 50.5}, "ωB97M-V against r²SCAN+rVV10": {"on_each_member's_sign": {"agree": 2, "disagree": 0, "too_close_to_tell": 1}, "on_each_pair's_order": {"agree": 3, "disagree": 0}, "mean_difference": 0.387, "mean_absolute_difference_as_percent_of_the_mean_size": 72.5, "mean_absolute_difference_in_changes_between_members_as_percent_of_their_mean_size": 52.7}, "RPBE against r²SCAN+rVV10": {"on_each_member's_sign": {"agree": 2, "disagree": 1, "too_close_to_tell": 1}, "on_each_pair's_order": {"agree": 6, "disagree": 0}, "mean_difference": -0.802, "mean_absolute_difference_as_percent_of_the_mean_size": 114.6, "mean_absolute_difference_in_changes_between_members_as_percent_of_their_mean_size": 31.1}}}]}